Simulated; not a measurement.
{"series": "The 180° wall on (10-10), the zigzag inversion boundary IDB*, in GaN alloyed with Sc, in arrangement 1", "what_changes": "the share of its Ga that is replaced", "about": "These values are gathered from the members' own records, and the series may have further members that aren't given here. A pair of members is compared in the methods that have both. The methods disagree on it if two put it in opposite orders, each by more than any stated margin, and it's otherwise too close to tell if one is within that margin. Signs are counted likewise. A percentage is null where the mean size is within the margin. Agreement between methods doesn't show that they're right.", "quantities": [{"quantity": "the wall's energy, in mJ/m²", "methods_and_checks": ["Plane-wave PAW DFT at 0 K in the DFT code. The structures are r²SCAN+rVV10's, and the other methods are single points on those, scaled to their own lattices. No directly measured wall energy was found to check these against."], "members": [{"member": "6.5%", "r²SCAN+rVV10": 309.0, "r²SCAN": 291.0, "PBEsol": 287.0, "LDA": 312.0, "HSE06": 280.0}, {"member": "13.0%", "r²SCAN+rVV10": 277.0, "r²SCAN": 260.0, "PBEsol": 255.0, "LDA": 277.0, "HSE06": 250.0}, {"member": "18.5%", "r²SCAN+rVV10": 257.0, "r²SCAN": 242.0, "PBEsol": 236.0, "LDA": 256.0, "HSE06": 232.0}, {"member": "25.0%", "r²SCAN+rVV10": 229.0, "r²SCAN": 215.0, "PBEsol": 210.0, "LDA": 227.0, "HSE06": 206.0}, {"member": "31.5%", "r²SCAN+rVV10": 219.0, "r²SCAN": 206.0, "PBEsol": 198.0, "LDA": 217.0, "HSE06": 197.0}, {"member": "37.0%", "r²SCAN+rVV10": 200.0, "r²SCAN": 188.0, "PBEsol": 181.0, "LDA": 196.0, "HSE06": 180.0}, {"member": "43.5%", "r²SCAN+rVV10": 212.0, "r²SCAN": 201.0, "PBEsol": 191.0, "LDA": 207.0, "HSE06": 193.0}, {"member": "50.0%", "r²SCAN+rVV10": 178.0, "r²SCAN": 171.0, "PBEsol": 162.0, "LDA": 173.0, "HSE06": 165.0}], "agreement": {"margin": 10.0, "all methods": {"on_each_member's_sign": {"agree": 8, "disagree": 0}, "on_each_pair's_order": {"agree": 25, "disagree": 0, "too_close_to_tell": 3}}, "r²SCAN against r²SCAN+rVV10": {"on_each_member's_sign": {"agree": 8, "disagree": 0}, "on_each_pair's_order": {"agree": 26, "disagree": 0, "too_close_to_tell": 2}, "mean_difference": -13.4, "mean_absolute_difference_as_percent_of_the_mean_size": 5.7, "mean_absolute_difference_in_changes_between_members_as_percent_of_their_mean_size": 8.1}, "PBEsol against r²SCAN+rVV10": {"on_each_member's_sign": {"agree": 8, "disagree": 0}, "on_each_pair's_order": {"agree": 25, "disagree": 0, "too_close_to_tell": 3}, "mean_difference": -20.1, "mean_absolute_difference_as_percent_of_the_mean_size": 8.6, "mean_absolute_difference_in_changes_between_members_as_percent_of_their_mean_size": 4.4}, "LDA against r²SCAN+rVV10": {"on_each_member's_sign": {"agree": 8, "disagree": 0}, "on_each_pair's_order": {"agree": 26, "disagree": 0, "too_close_to_tell": 2}, "mean_difference": -2.0, "mean_absolute_difference_as_percent_of_the_mean_size": 1.2, "mean_absolute_difference_in_changes_between_members_as_percent_of_their_mean_size": 6.2}, "HSE06 against r²SCAN+rVV10": {"on_each_member's_sign": {"agree": 8, "disagree": 0}, "on_each_pair's_order": {"agree": 26, "disagree": 0, "too_close_to_tell": 2}, "mean_difference": -22.2, "mean_absolute_difference_as_percent_of_the_mean_size": 9.5, "mean_absolute_difference_in_changes_between_members_as_percent_of_their_mean_size": 11.6}}}, {"quantity": "the mean barrier to one step of the wall, in mJ/m²", "methods_and_checks": ["Plane-wave PAW DFT at 0 K in the DFT code. The structures are r²SCAN+rVV10's, and the other methods are single points on those, scaled to their own lattices. These barriers are for a periodic cell, and none has been checked against a measurement. In AlN eight defects' effects on one changed by 100% of their mean size, on average, in a cell of twice the area. The wall was held flat, so that all the rows of atoms in one plane reverse together. A wall that moves row by row meets lower barriers."], "members": [{"member": "6.5%", "r²SCAN+rVV10": 529.0, "r²SCAN": 524.0, "PBEsol": 502.0, "LDA": 535.0, "HSE06": 526.0}, {"member": "13.0%", "r²SCAN+rVV10": 502.0, "r²SCAN": 498.0, "PBEsol": 472.0, "LDA": 504.0, "HSE06": 499.0}, {"member": "18.5%", "r²SCAN+rVV10": 434.0, "r²SCAN": 430.0, "PBEsol": 407.0, "LDA": 433.0, "HSE06": 431.0}, {"member": "25.0%", "note": "Band 3 didn't fully converge, and the largest force at its top is 0.01 eV/Å.", "r²SCAN+rVV10": 386.0, "r²SCAN": 382.0, "PBEsol": 360.0, "LDA": 384.0, "HSE06": 382.0}, {"member": "31.5%", "r²SCAN+rVV10": 347.0, "r²SCAN": 344.0, "PBEsol": 322.0, "LDA": 342.0, "HSE06": 344.0}, {"member": "37.0%", "r²SCAN+rVV10": 307.0, "r²SCAN": 305.0, "PBEsol": 284.0, "LDA": 301.0, "HSE06": 305.0}, {"member": "43.5%", "r²SCAN+rVV10": 241.0, "r²SCAN": 240.0, "PBEsol": 224.0, "LDA": 238.0, "HSE06": 240.0}, {"member": "50.0%", "r²SCAN+rVV10": 164.0, "r²SCAN": 164.0, "PBEsol": 152.0, "LDA": 162.0, "HSE06": 163.0}], "agreement": {"margin": 10.0, "all methods": {"on_each_member's_sign": {"agree": 8, "disagree": 0}, "on_each_pair's_order": {"agree": 28, "disagree": 0}}, "r²SCAN against r²SCAN+rVV10": {"on_each_member's_sign": {"agree": 8, "disagree": 0}, "on_each_pair's_order": {"agree": 28, "disagree": 0}, "mean_difference": -2.88, "mean_absolute_difference_as_percent_of_the_mean_size": 0.8, "mean_absolute_difference_in_changes_between_members_as_percent_of_their_mean_size": 1.3}, "PBEsol against r²SCAN+rVV10": {"on_each_member's_sign": {"agree": 8, "disagree": 0}, "on_each_pair's_order": {"agree": 28, "disagree": 0}, "mean_difference": -23.4, "mean_absolute_difference_as_percent_of_the_mean_size": 6.4, "mean_absolute_difference_in_changes_between_members_as_percent_of_their_mean_size": 4.4}, "LDA against r²SCAN+rVV10": {"on_each_member's_sign": {"agree": 8, "disagree": 0}, "on_each_pair's_order": {"agree": 28, "disagree": 0}, "mean_difference": -1.38, "mean_absolute_difference_as_percent_of_the_mean_size": 0.9, "mean_absolute_difference_in_changes_between_members_as_percent_of_their_mean_size": 2.9}, "HSE06 against r²SCAN+rVV10": {"on_each_member's_sign": {"agree": 8, "disagree": 0}, "on_each_pair's_order": {"agree": 28, "disagree": 0}, "mean_difference": -2.5, "mean_absolute_difference_as_percent_of_the_mean_size": 0.7, "mean_absolute_difference_in_changes_between_members_as_percent_of_their_mean_size": 0.8}}}]}